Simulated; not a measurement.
{"formula": "Cs6At2Br3", "space_group": "C2/m", "property": "Bader charges", "method": {"name": "r²SCAN+rVV10, with Bader's analysis of the density", "program": "our DFT code", "known_error": "In our tests on over 100 crystals, our DFT code's and VASP's mean charges of an element differed by 0.01 e in the median, and by about 0.3 e at most, in perchlorates, where our DFT code's match a calculation with all the electrons."}, "notes": ["A Bader charge is not an oxidation state: in a salt it's usually smaller, and in an alloy it also counts how the atoms share the space.", "Our own script averages the atoms' charges, and gives any maximum of the density on a bond between two like atoms of a non-metal or metalloid to those atoms.", "Electrons between the atoms, as in an electride, count as an atom's unless the density has a maximum there.", "The values leave out spin–orbit coupling.", "The remaining notes are on the crystal's structure and ground state.", "Nearly all the compounds of At from which the hull is built are copies of like elements' compounds, so a missing competing phase is likelier than usual.", "Spin–orbit coupling, left out unless a result names it, is strong in At. In our r²SCAN tests it raised four astatides' formation energies by 0.2 eV per At atom, lowered KAtF₄'s by as much, and narrowed the astatides' gaps by up to 0.9 eV."], "caution": "The crystal's structure or ground state is in some doubt; see the notes after the results.", "structure": {"cell": {"a": 9.168, "b": 15.867, "c": 9.176, "beta": 109.54}, "sites": [["Cs", "4i", 0.2655, 0, 0.2719], ["Cs", "8j", 0.2481, 0.1625, 0.7307], ["At", "4g", 0, 0.1658, 0], ["Br", "2c", 0, 0, 0.5], ["Br", "4h", 0, 0.3294, 0.5]], "relaxed_in": "r²SCAN+rVV10", "starting_structure": "a guess, made by putting other elements into another crystal's structure, with its cell estimated from like compounds, by learned potentials and a fit to DFT's volumes"}, "values": {"mean_charges_e": {"Cs": 0.77, "At": -0.81, "Br": -0.85}, "mean_basin_volumes_Å3": {"Cs": 47.1, "At": 70.8, "Br": 50.5}, "electrons_outside_the_atoms_per_formula_unit": 0.4}, "ground_state": {"method": "r²SCAN+rVV10", "program": "our DFT code", "energy_above_hull_meV_per_atom": 62, "magnetic_order": "ferromagnetic", "kind_of_order_is_decided_in_this_method": false}, "notes_on_the_results": {"notes": ["The density has maxima away from the nuclei, whose 0.40 electrons per formula unit belong to no atom.", "The basins leave out 8% of the cell, where the density is under 0.001 electrons per bohr³ or belongs to no atom.", "The remaining notes are on the crystal's structure and ground state.", "The magnetic order is undecided, since a rougher run with opposed spins, which are slight within the atomic spheres, ended near or below parallel spins and wasn't followed up. DFT often gives a metal weak moments that the real one lacks, so this one's may not be real.", "The ground state's bands, in r²SCAN+rVV10, touch or overlap only slightly, and that functional can close a real gap."]}, "run_times": {"this_property": ["Our DFT code, r²SCAN+rVV10 single point with Bader charges (11 atoms, 160 k-points, spin-polarised): 2.0 min on 16 vCPUs (Intel Xeon)."]}}